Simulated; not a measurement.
{"subject": "Segregation of Cu to the Σ13 (431)[-111] symmetric tilt boundary of Mo (bcc)", "series": ["Guests at the Σ13 (431)[-111] symmetric tilt boundary of Mo (bcc), in which the guest changes", "Cu at the grain boundaries of Mo (bcc), in which the boundary changes", "Cu at the Σ13 (431)[-111] symmetric tilt boundary of bcc metals, in which the host changes"], "method": "Plane-wave PAW r²SCAN, at a cutoff of 450 eV, with no spin–orbit coupling, zero-point energy or entropy. The periodic cell has 160 sites and one guest for every 1.01 nm² of the boundary, 10.3 Å from its images. Its size is fixed, and its second boundary, whose atoms are held, is 12.6 Å away. The learned potential PET-MAD proposed forms at the boundary from 21 starts. r²SCAN relaxed 6 of those forms, mostly the likeliest to be lowest. The perfect crystal, in a cell of 128 sites, was searched likewise. The starts had the guest both on sites and in holes, and an atom that it replaces goes to the perfect crystal. A guest beside a vacancy wasn't tried, and a large one may lie lower there. Relaxations ran to 0.015 eV/Å, looser than the program's default, on 4 k-points with a Gaussian smearing of 0.25 eV. Each energy is a single point on 24 k-points, at a smearing of 0.15 eV, with a search for lower electronic states, extrapolated to no smearing. In those the program solves a few k-points and interpolates to the rest, which isn't its default, and the search's trials take a coarser mesh. The other cells' meshes are about as dense. The other methods are such single points on r²SCAN's lowest structures, scaled to their own volume of Mo: PBEsol (360 eV, lengths × 0.9932) and RPBE (360 eV, lengths × 1.008). Neighbours are an element's atoms up to 1.25 times as far as its nearest. A segregation energy is a form's energy less that of the guest's lowest form in the perfect crystal, so a negative one means that the boundary binds it. Whether the guest would dissolve or precipitate isn't tested.", "known_errors": "In our tests on 14 cases in metals, twice the area moved the lowest segregation energy by 0.04 eV on average (6% of the mean size, and at most 0.20 eV), and the change in the work of separation by 0.05 eV on average (5% of the mean size, and at most 0.39 eV). Harder searches on other potentials found a form over 0.05 eV lower, in the bulk or at the boundary, in none of 40 random cases, and on the faces in 1 of 40.", "lab_check": "This sort missed its lab check, of segregation energies in metals. Differences between guests' enthalpies in one metal were off by 0.43 eV, or 139% of their measured size. The median of three of our higher-energy boundaries stood for a polycrystal. Ours is the lowest site's energy at 0 K, while a measurement is made hot, and averages over many sites.", "clean_boundary": {"method": "r²SCAN", "crystal": "bcc", "sigma": 13, "disorientation_deg": 27.8, "energy_J_m2": 1.931, "excess_volume_A": 0.25, "work_of_separation_J_m2": 4.53, "roomiest_hole_radius_A": 2.06, "roomiest_hole_radius_in_the_bulk_A": 1.76, "repeat_in_coincidence_cells": 1, "found_by": "A search of 2,399 trials on interatomic potentials, ranked by the learned PET-MAD, varied the grains' slide, the boundary's number of atoms and its repeat, at the crystal's composition. r²SCAN relaxed the lowest candidates, and this is the lowest of those that ended soundly, or the simplest that ties with it."}, "in_the_perfect_crystal": [{"form": "in place of Mo", "r²SCAN": {"site_without_the_guest": {"neighbours": "14 Mo at a mean 2.91 Å", "Voronoi_volume_A3": 15.6}, "guest_to_neighbours_A": {"Mo": [2.74, 2.75, 2.75, 2.75, 2.75, 2.75, 2.75, 2.75, 3.1, 3.1, 3.1, 3.1, 3.1, 3.1]}, "guest_Voronoi_volume_A3": 15.7, "largest_move_of_the_host_A": 0.05, "guest_Bader_charge_e": -0.36}}], "at_the_boundary": [{"form": "in place of Mo, 0.6 Å from the plane (the tightest site)", "such_places_per_nm2": 7.9, "r²SCAN": {"site_without_the_guest": {"neighbours": "10 Mo at a mean 2.78 Å", "Voronoi_volume_A3": 15.5}, "guest_to_neighbours_A": {"Mo": [2.48, 2.53, 2.62, 2.68, 2.73, 2.73, 2.87, 2.88, 2.9, 3.04]}, "guest_Voronoi_volume_A3": 15.1, "largest_move_of_the_host_A": 0.21, "guest_Bader_charge_e": -0.59, "segregation_energy_eV": -0.73}}, {"form": "in place of Mo, 1.7 Å from the plane", "such_places_per_nm2": 7.9, "r²SCAN": {"site_without_the_guest": {"neighbours": "9 Mo at a mean 2.78 Å", "Voronoi_volume_A3": 16.4}, "guest_to_neighbours_A": {"Mo": [2.54, 2.56, 2.63, 2.68, 2.75, 2.8, 2.8, 2.81, 2.94, 3.12]}, "guest_Voronoi_volume_A3": 15.8, "largest_move_of_the_host_A": 0.2, "guest_Bader_charge_e": -0.48, "segregation_energy_eV": -0.39}}, {"form": "in place of Mo, 2.3 Å from the plane", "such_places_per_nm2": 7.9, "r²SCAN": {"site_without_the_guest": {"neighbours": "11 Mo at a mean 2.84 Å", "Voronoi_volume_A3": 16.2}, "guest_to_neighbours_A": {"Mo": [2.59, 2.63, 2.66, 2.68, 2.76, 2.78, 2.83, 2.83, 3.0, 3.01, 3.12]}, "guest_Voronoi_volume_A3": 15.9, "largest_move_of_the_host_A": 0.08, "guest_Bader_charge_e": -0.42, "segregation_energy_eV": -0.29}}, {"form": "in place of Mo, 2.9 Å from the plane", "such_places_per_nm2": 7.9, "r²SCAN": {"site_without_the_guest": {"neighbours": "14 Mo at a mean 2.90 Å", "Voronoi_volume_A3": 15.5}, "guest_to_neighbours_A": {"Mo": [2.68, 2.69, 2.69, 2.71, 2.77, 2.78, 2.79, 2.82, 2.9, 3.04, 3.05, 3.1, 3.16, 3.2]}, "guest_Voronoi_volume_A3": 15.4, "largest_move_of_the_host_A": 0.09, "guest_Bader_charge_e": -0.36, "segregation_energy_eV": -0.13}}, {"form": "in place of Mo, 0.9 Å from the plane (the roomiest site)", "such_places_per_nm2": 7.9, "r²SCAN": {"site_without_the_guest": {"neighbours": "12 Mo at a mean 2.95 Å", "Voronoi_volume_A3": 17.7}, "guest_to_neighbours_A": {"Mo": [2.74, 2.74, 2.79, 2.8, 2.82, 2.82, 2.84, 2.85, 3.16, 3.17, 3.22, 3.24, 3.33]}, "guest_Voronoi_volume_A3": 17.7, "largest_move_of_the_host_A": 0.1, "guest_Bader_charge_e": -0.29, "segregation_energy_eV": -0.07}}, {"form": "interstitial, 0.6 Å from the plane", "such_places_per_nm2": 7.9, "r²SCAN": {"nearest_site_of_the_clean_cell_A": 1.7, "guest_to_neighbours_A": {"Mo": [2.29, 2.35, 2.42, 2.6, 2.63, 2.63, 2.66, 2.74]}, "guest_Voronoi_volume_A3": 13.5, "largest_move_of_the_host_A": 0.59, "guest_Bader_charge_e": -0.67, "segregation_energy_eV": 0.14}}], "lowest_form": {"segregation_energy_eV": {"r²SCAN": -0.73, "PBEsol": -0.68, "RPBE": -0.6}, "agreement": "The methods agree on the sign. In r²SCAN, PBEsol and RPBE the boundary binds the guest. They span 0.13 eV, or 18% of the largest."}, "cohesion": {"method": "The cell is parted at the weakest cut that was found for the clean boundary (others may be as weak) by 13 Å of vacuum, with a dipole correction, and relaxed. The change in the work of separation is the guest's energy on the faces less that in its lowest form at the boundary (Rice and Wang's measure), so a positive one strengthens it and a negative one embrittles it. This is ideal brittle parting, with no plasticity, and it matters only as far as the guest gathers there. r²SCAN relaxed 3 of the potential's forms on the faces.", "lab_check": "This sort passed its lab check, of the sign of a guest's effect on cohesion in metals. Most of those measurements are loose, and the size of the change is unchecked.", "with_the_guest_in_its_lowest_form_on_or_just_under_either_face": {"form": "in place of Mo, in the outermost plane of a face", "r²SCAN": {"site_without_the_guest": {"neighbours": "8 Mo at a mean 2.80 Å"}, "guest_to_neighbours_A": {"Mo": [2.53, 2.67, 2.7, 2.76, 2.8, 2.92, 2.99, 3.0]}, "largest_move_of_the_host_A": 0.1, "guest_Bader_charge_e": -0.46, "change_in_work_function_eV": 0.02, "segregation_energy_eV": -1.31}, "change_in_work_of_separation_eV_per_guest": {"r²SCAN": -0.58, "PBEsol": -0.58, "RPBE": -0.67}, "at_this_coverage": {"r²SCAN": {"J_m2": -0.09, "percent_of_the_clean_work": -2.0}}, "agreement": "The methods agree on the sign. In r²SCAN, PBEsol and RPBE it lowers the work of separation of the boundary. They span 0.09 eV, or 13% of the largest."}, "with_the_guest_left_where_that_cut_finds_it": "the same form"}, "structure": {"about": "The lowest form at the boundary, relaxed in r²SCAN, in Å, from the guest outwards. The boundary is normal to z.", "cell": [[10.915, 0.0, 0.0], [-4.548, 9.276, 0.0], [0.0, 0.0, 25.211]], "atoms": "Cu 0.00 0.00 0.00; Mo -0.63 -0.50 2.34; Mo 0.80 1.75 -1.64; Mo -1.03 -0.82 -2.27; Mo 0.78 -2.55 -0.21; Mo 2.73 0.04 0.07; Mo -2.73 0.04 0.03; Mo 1.66 -0.79 -2.20; Mo 1.32 2.17 1.36; Mo -1.41 2.08 1.46; Mo -1.90 1.71 -1.65; Mo -1.92 -2.48 -0.23; Mo 2.07 -0.51 2.38; Mo -3.35 -0.50 2.37; Mo 0.38 -2.90 2.98; Mo -0.12 1.00 -4.09; Mo 3.51 1.73 -1.63; Mo -0.22 4.13 -1.04; Mo -0.15 -3.27 -2.78; Mo 0.33 1.34 4.08; Mo 3.50 -2.52 -0.23; Mo -3.74 -0.82 -2.28; Mo -2.34 -2.91 2.99; Mo -0.41 -4.61 1.28; Mo 4.02 2.15 1.56; Mo -2.38 1.35 4.10; Mo -4.18 2.12 1.56; Mo 2.60 1.00 -4.09; Mo 2.52 4.16 -1.04; Mo 0.80 -1.50 -4.69; Mo 2.58 -3.27 -2.77; Mo 4.44 -0.81 -2.26; Mo -1.04 3.50 -3.48; Mo -2.86 0.99 -4.10; Mo 1.27 -1.15 4.81; Mo -1.46 -1.15 4.81; Mo -2.88 -3.28 -2.79; Mo -2.94 4.14 -1.05; Mo 3.11 -2.92 2.98; Mo 1.69 3.50 -3.48; Mo -0.51 3.79 3.57; Mo -4.66 1.73 -1.66; Mo 3.06 1.36 4.09; Mo -1.93 -1.51 -4.71; Mo 2.32 -4.62 1.27; Mo 4.80 -0.50 2.37; Mo -5.44 0.03 0.05; Mo 2.21 3.81 3.59; Mo -3.13 -4.58 1.28; Mo 3.51 -1.50 -4.68; Mo -3.23 3.80 3.58; Mo -3.76 3.49 -3.48; Mo 3.99 -1.15 4.81; Mo -4.19 -1.15 4.81; Mo -0.54 -3.65 5.43; Mo 0.80 2.77 -5.96; Mo -1.05 0.28 -6.55; Mo -0.56 0.63 6.62; Mo -5.11 1.35 4.11; Mo -1.04 -4.00 -5.30; Mo 6.23 -2.51 -0.24; Mo 1.68 0.28 -6.55; Mo -4.66 -1.51 -4.70; Mo 5.31 -3.27 -2.78; Mo 1.68 -3.99 -5.30; Mo -1.93 2.77 -5.96; Mo 2.19 -3.66 5.42; Mo 1.28 3.12 6.02; Mo -1.44 3.12 6.02; Mo 5.05 -4.59 1.28; Mo 2.16 0.63 6.62; Mo -5.59 1.00 -4.09; Mo -5.68 4.14 -1.05; Mo 5.84 -2.90 2.99; Mo -3.27 -3.65 5.43; Mo -3.29 0.63 6.62; Mo 3.52 2.77 -5.96; Mo -0.13 -2.22 -7.16; Mo 0.37 -1.88 7.29; Mo -3.78 0.28 -6.56; Mo -2.36 -1.88 7.29; Mo 4.40 0.28 -6.55; Mo 2.60 -2.22 -7.16; Mo -5.97 3.82 3.60; Mo 4.41 -4.00 -5.30; Mo -4.17 3.12 6.03; Mo -2.86 -2.22 -7.16; Mo -4.66 2.77 -5.96; Mo 3.10 -1.88 7.29; Mo -6.50 3.49 -3.49; Mo 4.91 -3.65 5.43; Mo 4.89 0.63 6.62; Mo -0.10 2.04 -8.48; Mo 0.35 2.41 8.48; Mo 0.76 -0.41 -8.99; Mo -1.03 4.55 -7.78; Mo 1.25 -4.37 7.88; Mo 2.63 2.05 -8.48; Mo -1.48 -4.37 7.88; Mo -2.38 2.41 8.48; Mo 1.70 4.55 -7.78; Mo -2.83 2.04 -8.48; Mo 1.26 -0.09 9.10; Mo 5.33 -2.22 -7.16; Mo -1.97 -0.41 -9.00; Mo -1.47 -0.09 9.11; Mo 3.08 2.41 8.49; Mo 5.82 -1.88 7.30; Mo 3.49 -0.41 -8.99; Mo -6.90 3.12 6.03; Mo 7.14 -3.99 -5.30; Mo -3.76 4.55 -7.78; Mo 3.97 -4.37 7.88; Mo 3.99 -0.09 9.10; Mo -4.20 -0.09 9.10; Mo -1.05 -2.96 -9.61; Mo -4.70 -0.41 -9.00; Mo -0.54 -2.60 9.81; Mo 1.68 -2.96 -9.61; Mo -5.11 2.41 8.49; Mo -5.55 2.04 -8.48; Mo 2.19 -2.60 9.81; Mo -3.27 -2.60 9.81; Mo -3.78 -2.96 -9.61; Mo 4.41 -2.96 -9.61; Mo 0.89 3.90 -10.23; Mo -0.58 1.67 10.93; Mo -1.83 3.90 -10.23; Mo -6.49 4.55 -7.78; Mo -1.02 1.27 -11.04; Mo 1.23 4.22 10.32; Mo 6.70 -4.37 7.88; Mo 1.71 1.27 -11.04; Mo -1.50 4.22 10.32; Mo 2.15 1.67 10.94; Mo 4.92 -2.60 9.81; Mo -0.25 -1.27 -11.32; Mo -3.31 1.67 10.93; Mo 0.44 -0.73 11.55; Mo 2.48 -1.27 -11.32; Mo -3.75 1.27 -11.04; Mo -2.98 -1.27 -11.32; Mo -2.29 -0.73 11.55; Mo -4.56 3.90 -10.23; Mo -4.23 4.22 10.32; Mo 4.44 1.27 -11.04; Mo 3.17 -0.73 11.55; Mo 5.21 -1.27 -11.32; Mo -6.04 1.67 10.94; Mo -5.02 -0.73 11.55; Mo 1.26 -3.36 12.37; Mo -1.47 -3.36 12.37; Mo 0.20 3.37 -12.56; Mo -6.96 4.22 10.32; Mo -7.29 3.90 -10.23; Mo -2.52 3.37 -12.56; Mo 2.93 3.37 -12.56; Mo 3.99 -3.36 12.37; Mo -5.25 3.37 -12.56; Mo 6.71 -3.36 12.37"}, "run_times": ["relaxations with the learned potential PET-MAD, which propose the guest's sites, 3 runs (128 to 160 atoms): 79 to 162 s each on 16 vCPUs (AMD EPYC, Intel Xeon).", "r²SCAN relaxation, 13 runs (128 to 161 atoms): 177 to 1,294 s each on 8 vCPUs (AMD EPYC, Intel Xeon).", "r²SCAN single point, with a search for lower electronic states, in the DFT code, 6 runs (128 to 161 atoms): 340 to 2,324 s each on 16 vCPUs (AMD EPYC, Intel Xeon).", "r²SCAN single point, with a search for lower electronic states, in the DFT code, 5 runs (128 to 161 atoms): 42 to 98 s each on one H100.", "PBEsol stresses of the perfect crystal, for its lattice, in the DFT code (1 atoms): 5 s on 16 vCPUs (AMD EPYC).", "PBEsol single point, with a search for lower electronic states, in the DFT code, 2 runs (128 atoms): 23 to 25 s each on one H200.", "RPBE stresses of the perfect crystal, for its lattice, in the DFT code (1 atoms): 4 s on 16 vCPUs (AMD EPYC).", "RPBE single point, with a search for lower electronic states, in the DFT code, 5 runs (128 to 160 atoms): 21 to 40 s each on one H100.", "RPBE single point, with a search for lower electronic states, in the DFT code (128 atoms): 15 s on one H200.", "PBEsol single point, with a search for lower electronic states, in the DFT code, 4 runs (160 atoms): 23 to 32 s each on one H100.", "r²SCAN relaxation (160 atoms): 354 s on 16 vCPUs (AMD EPYC).", "r²SCAN relaxation, 4 runs (160 to 161 atoms): 19 to 22 s each on one H100.", "r²SCAN single point, with a search for lower electronic states, in the DFT code (160 atoms): 69 s on one H200."]}